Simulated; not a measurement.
{"material": "Pnma NiSi(001) on I-43d Bi₄Ge₃O₁₂(100)", "family": "metals on semiconductors and insulators", "design": {"substrate": "Bi4Ge3O12", "film": "NiSi", "fit": 1}, "method": "One abrupt interface between two stoichiometric slabs in vacuum, at 0 K, with the film strained to the substrate. Indices are on the axes of each space group's standard setting. Each crystal was relaxed beforehand in r²SCAN+rVV10 in VASP. The learned potential PET-MAD ranked its faces and endings, and with D3 chose the arrangement, and but for magnetic metals and some other magnets set the film's thinning and inner displacements and each slab's far face, which DFT holds as they are. r²SCAN+rVV10 in our DFT code (PAW, 480 eV, dipole correction) relaxed up to 6 Å on each side of the interface, and the same atoms of each slab alone, for up to three pairs of endings. The values are those of the pair with the highest work of separation less the cost of its two cuts, which is the potential's less what the bare slabs gain in DFT. Band edges are those of the unstrained bulk crystals in HSE06, plus any spin–orbit shift, lined up by the atoms' potentials in each slab's middle, and followed to the interface along any field there. The spin–orbit shifts of Bi₄Ge₃O₁₂ are HSE06's own, on that build. They're how far the whole zone's edges move, against the mean potential, when the coupling is turned on.", "check_against_measurements": {"summary": "The barriers were compared with published measurements on 249 pairs, whatever face was measured and with a pair's two barriers related by its measured gap, and were 0.45 eV off for electrons and 0.53 for holes (root mean square), with the largest misses on wide gaps. Their differences between two substrates under one metal beat predicting none, though for electrons only narrowly without the gaps of over 5 eV, but those between two metals on one substrate didn't: they were 0.44 eV off against 0.38, though 70% of those measured at 0.2 eV or more had the right sign. The works were compared with those of 62 pairs, mostly from liquid drops on ceramics or glass and then raised by 28% (the median by which the solid metals' calculated surface energies exceed their liquids' measured surface tensions), and were 0.76 J/m² too high on average, most of all on nitrides, SiC and diamond, and their differences were worse than predicting none (1.04 against 0.54 J/m²). The dipole is unchecked. Where two metals' barriers were calculated to differ by 0.65 eV or more, the measured difference was typically a third of that, so a ranking of metals is the calculation's, and may not hold in real contacts. The 25 electron barriers that were calculated at 0.6 eV or less, with 1.5 eV or more for holes, were 0.5 eV too low on average. About a fifth of the library was added after this comparison: most of its magnets, ordered alloys and semimetals, every crystal of over 24 atoms, and those with Pr, Nd or a noble gas. Eleven electron barriers with those metals, seven of them Cr's, were then 0.77 eV off, or 0.43 without Cr on BN, which was 2.2 eV too low. Three more were stopped unfinished.", "properties": {"electron barrier": {"bar": "missed, with an error in a change of substrate of 0.63 eV, against a bar of 0.40 and 1.31 for predicting no change", "least_change_taken_as_resolved": "0.65 eV"}, "hole barrier": {"bar": "missed, with an error in a change of substrate of 0.80 eV, against a bar of 0.40 and 1.71 for predicting no change", "least_change_taken_as_resolved": "0.8 eV"}}, "failed": {"a barrier's change between two metals on one substrate": "an error of 0.44 eV, against a bar of 0.40 and 0.38 for predicting no change", "work of separation": "an error in a change of 1.04 J/m², against a bar of 0.45 and 0.54 for predicting no change"}}, "known_limit": "Against measurements of liquid metals on crystals with a gap, this method's works of separation did worse than predicting no change. They are those of ideal, clean faces, and can be many times the measured ones, above all on diamond, SiC and nitrides.", "warnings": ["Only those faces of Bi₄Ge₃O₁₂ that have small cells were tried, so it may have one of lower energy.", "Nothing tests how far the two crystals would react in time, or whether this interface could be grown. Other faces, endings or oxygen contents can give very different values."], "caution": "Some of these results are doubtful; see the notes after them.", "substrate": {"formula": "Bi4Ge3O12", "space_group": "I-43d", "lattice_lengths_A": [10.468, 10.468, 10.468], "face": "(100)", "cells_in_the_ending": 1, "outer_planes_before_relaxing": "O, Ge at 1.3 Å, O₂ at 1.7 Å, Bi₂O₂ at 2.1 Å (the cut goes through a plane of GeO₄, and leaves it partly filled, with O)", "on_the_relaxed_bare_face": "each element's outermost atom lies at a depth of 0.0 Å for O, 1.6 Å for Ge and 2.7 Å for Bi", "hse06_gap_eV": 4.44, "r2scan_rvv10_gap_without_spin_orbit_coupling_eV": 4.15, "spin_orbit_coupling_included": true, "bare_ionisation_energy_eV": null, "bare_electron_affinity_eV": null}, "film": {"formula": "NiSi", "space_group": "Pnma", "lattice_lengths_A": [5.109, 3.329, 5.567], "face": "(001)", "cells_in_the_ending": 1, "outer_planes_before_relaxing": "Si, Ni at 0.6 Å, Ni at 1.3 Å, Si at 1.9 Å", "on_the_relaxed_bare_face": "each element's outermost atom lies at a depth of 0.0 Å for Si and 0.5 Å for Ni", "note": "The lattice lengths are the unstrained crystal's, and the bare levels the strained film's.", "bare_work_function_eV": 4.48}, "fit": "6 cells of NiSi(001) on 1 of Bi₄Ge₃O₁₂(100), with [010] along [001], in 109.6 Å² and 253 atoms; the film is strained by +4.8% and +2.5% in the plane and −5.1% along its normal", "values": {"electron_barrier_eV": 1.48, "hole_barrier_eV": 2.96, "work_of_separation_J_per_m2": 1.74, "shortest_distance_across_A": 1.65, "interface_dipole_eV": null}, "standard_errors": {}, "definitions": {"electron_barrier_eV": "The substrate's conduction edge less the Fermi level.", "hole_barrier_eV": "The Fermi level less the substrate's valence edge.", "work_of_separation_J_per_m2": "The energy to part the interface into two relaxed slabs, with the film still strained.", "shortest_distance_across_A": "The shortest distance between an atom of the substrate and one of the film.", "interface_dipole_eV": "How far joining raises the film's levels against the substrate's, from where a common vacuum level puts them."}, "search": ["the learned potential PET-MAD, with D3's dispersion, relaxed 32 placings, and has a work of separation of 1.77 J/m² for this one", "Bi₄Ge₃O₁₂ ends, before relaxing and in one cell of its face, in O, Ge at 1.3 Å, O₂ at 1.7 Å, Bi₂O₂ at 2.1 Å (the cut goes through a plane of GeO₄, and leaves it partly filled, with O)", "NiSi ends, before relaxing and in one cell of its face, in Si, Ni at 0.6 Å, Ni at 1.3 Å, Si at 1.9 Å"], "other_endings": [], "bonding": "shortest distance across 1.65 Å (Si–O, the film's atom first); contacts within 1.17 times their covalent radii and 0.7 Å of both atoms' shortest: Si–O 3.7 per nm² at 1.65–1.73 Å, Ni–Ge 1.8 per nm² at 2.34–2.55 Å, Ni–Bi 3.7 per nm² at 2.71–2.94 Å, Si–Bi 0.9 per nm² at 3.01 Å", "structure": {"cell_A": [[10.468, 0.0, 0.0], [0.0, 10.468, 0.0], [0.0, 0.0, 46.08]], "symbols": "O Ge O O O O Bi Bi Ge O O O Bi Bi O O O O Ge Ge O O O O Bi Bi Ge O O O O Bi Bi O O O O Ge Ge O O O O Bi Bi Ge O O O O Bi Bi O O O O Ge Ge O O O O Bi Bi Ge O O O O Bi Bi O O O O Ge Ge O O O O Bi Bi Ge O O O O Bi Bi O O O O Ge Ge O O O O Bi Bi Ge O O O O Bi Bi O O O O Ge Ge O O O O Bi Bi Ge O O O Bi Bi O O O O Ge O Si Ni Ni Si Si Ni Ni Si Si Ni Ni Si Si Ni Ni Si Si Ni Ni Si Si Ni Ni Si Si Ni Ni Si Si Ni Ni Si Si Ni Ni Si Si Ni Ni Si Si Ni Ni Si Si Ni Ni Si Si Ni Ni Si Si Ni Ni Si Si Ni Ni Si Si Ni Ni Si Si Ni Ni Si Si Ni Ni Si Si Ni Ni Si Si Ni Ni Si Si Ni Ni Si Si Ni Ni Si Si Ni Ni Si Si Ni Ni Si Si Ni Ni Si Si Ni Ni Si Si Ni Ni Si Si Ni Ni Si Si Ni Ni Si Si Ni Ni Si", "substrate_atoms": 133, "positions_from_the_learned_potential_A": [[9.67, 2.54, 6.77], [9.35, 2.39, 8.36], [1.53, 1.19, 9.36], [3.26, 8.94, 8.92], [7.12, 9.29, 9.83], [8.3, 1.27, 9.16], [9.12, 9.41, 9.4], [6.04, 0.76, 9.41], [2.52, 10.26, 9.79], [10.04, 3.36, 9.66], [5.94, 2.96, 9.74], [9.26, 7.38, 10.05], [1.59, 3.17, 10.34], [3.13, 7.12, 10.4], [4.11, 5.18, 10.13], [1.28, 5.75, 10.39], [1.41, 9.27, 10.76], [3.94, 0.55, 10.61], [10.34, 6.53, 11.1], [5.18, 4.01, 10.87], [9.27, 10.02, 11.44], [6.51, 0.93, 11.53], [9.12, 5.56, 11.94], [6.5, 4.78, 11.8], [7.01, 6.95, 11.91], [8.54, 3.48, 11.9], [7.82, 0.04, 12.31], [0.58, 7.41, 12.46], [4.26, 3.14, 12.16], [0.4, 3.26, 12.25], [4.77, 7.24, 12.25], [4.32, 0.97, 12.7], [0.82, 9.57, 12.79], [2.17, 1.36, 12.77], [2.98, 9.21, 13.03], [7.2, 9.11, 13.19], [8.5, 1.34, 13.28], [3.91, 7.88, 13.65], [1.31, 2.62, 13.64], [7.11, 6.54, 14.03], [8.59, 3.93, 14.03], [2.21, 3.93, 14.37], [3.02, 6.54, 14.37], [4.36, 4.36, 14.51], [0.88, 6.11, 14.51], [7.85, 5.23, 14.94], [4.83, 8.59, 14.94], [0.4, 1.87, 14.94], [0.74, 8.25, 14.94], [4.49, 2.21, 14.94], [6.97, 8.73, 15.37], [8.73, 1.74, 15.37], [9.16, 10.07, 15.51], [6.54, 0.4, 15.51], [6.54, 4.49, 15.85], [9.16, 5.98, 15.85], [5.23, 1.31, 16.25], [0.0, 9.16, 16.25], [3.93, 4.49, 16.65], [1.31, 5.98, 16.65], [3.93, 0.4, 16.99], [1.31, 10.07, 16.99], [1.74, 1.74, 17.13], [3.49, 8.73, 17.13], [2.62, 5.23, 17.56], [5.98, 2.21, 17.56], [9.73, 8.25, 17.56], [5.64, 8.59, 17.56], [10.07, 1.87, 17.56], [9.59, 6.11, 17.99], [6.11, 4.36, 17.99], [7.45, 6.54, 18.12], [8.25, 3.93, 18.12], [1.87, 3.93, 18.46], [3.36, 6.54, 18.46], [9.16, 2.62, 18.87], [6.54, 7.85, 18.87], [1.87, 1.31, 19.27], [3.36, 9.16, 19.27], [7.45, 9.16, 19.61], [8.25, 1.31, 19.61], [9.59, 9.59, 19.74], [6.11, 0.88, 19.74], [2.62, 10.47, 20.17], [10.07, 3.36, 20.17], [5.64, 7.11, 20.17], [5.98, 3.02, 20.17], [9.73, 7.45, 20.17], [1.74, 3.49, 20.61], [3.49, 6.97, 20.61], [3.93, 4.83, 20.74], [1.31, 5.64, 20.74], [1.34, 9.73, 21.11], [3.88, 0.77, 21.13], [10.45, 6.52, 21.46], [5.24, 3.94, 21.5], [9.1, 9.6, 21.87], [6.53, 0.8, 21.88], [9.2, 5.59, 22.24], [6.58, 4.91, 22.08], [6.99, 7.04, 22.23], [8.67, 3.46, 22.23], [7.83, 10.44, 22.71], [0.71, 7.43, 22.8], [4.54, 3.05, 22.82], [0.26, 3.36, 23.02], [4.93, 7.27, 22.77], [4.37, 0.96, 23.2], [0.97, 9.68, 23.28], [2.18, 1.37, 23.67], [3.11, 9.22, 23.46], [6.9, 9.27, 23.62], [8.72, 1.24, 23.53], [3.96, 7.82, 24.13], [1.17, 2.65, 24.35], [7.52, 6.69, 24.39], [7.85, 3.65, 24.31], [1.98, 4.0, 25.08], [2.96, 6.41, 24.39], [3.96, 4.09, 26.07], [0.95, 6.24, 24.71], [7.7, 5.15, 25.15], [4.78, 8.14, 25.65], [0.27, 1.98, 25.73], [0.94, 8.4, 25.31], [6.91, 8.76, 25.72], [8.61, 1.69, 25.64], [9.1, 9.94, 25.68], [6.26, 0.49, 25.96], [6.31, 5.09, 26.26], [9.16, 5.0, 26.16], [10.34, 9.03, 26.59], [9.23, 7.44, 26.75], [2.51, 3.4, 39.31], [4.25, 4.86, 39.22], [4.25, 7.52, 38.59], [2.51, 5.97, 38.25], [4.25, 4.07, 37.08], [2.51, 2.48, 36.72], [2.51, 5.12, 36.01], [4.25, 6.77, 35.54], [2.51, 3.38, 34.54], [4.25, 5.03, 34.08], [4.25, 7.65, 33.38], [2.51, 5.99, 32.91], [4.21, 4.15, 31.9], [2.49, 2.49, 31.4], [2.5, 5.1, 30.67], [4.27, 6.72, 30.19], [2.4, 3.41, 29.13], [4.29, 4.94, 28.76], [4.47, 7.48, 27.98], [2.53, 6.01, 27.85], [2.51, 8.64, 39.31], [4.25, 10.09, 39.22], [4.25, 2.28, 38.59], [2.51, 0.73, 38.25], [4.25, 9.31, 37.08], [2.51, 7.71, 36.72], [2.51, 10.36, 36.01], [4.25, 1.53, 35.54], [2.51, 8.61, 34.54], [4.25, 10.26, 34.08], [4.25, 2.41, 33.38], [2.51, 0.76, 32.91], [4.21, 9.37, 31.92], [2.54, 7.73, 31.35], [2.52, 10.33, 30.62], [4.27, 1.51, 30.28], [2.73, 8.6, 29.08], [4.49, 10.27, 28.76], [4.19, 2.34, 28.09], [2.57, 0.75, 28.19], [9.48, 3.4, 39.31], [0.76, 4.86, 39.22], [0.76, 7.52, 38.59], [9.49, 5.97, 38.25], [0.76, 4.07, 37.08], [9.49, 2.48, 36.72], [9.48, 5.12, 36.01], [0.76, 6.77, 35.54], [9.48, 3.38, 34.54], [0.76, 5.03, 34.08], [0.76, 7.65, 33.38], [9.48, 5.99, 32.91], [0.8, 4.13, 31.92], [9.52, 2.47, 31.42], [9.54, 5.06, 30.81], [0.72, 6.7, 30.41], [9.58, 3.39, 29.22], [0.65, 5.08, 28.77], [0.88, 7.51, 28.33], [9.4, 5.92, 27.52], [9.48, 8.64, 39.31], [0.76, 10.09, 39.22], [0.76, 2.28, 38.59], [9.49, 0.73, 38.25], [0.76, 9.31, 37.08], [9.49, 7.71, 36.72], [9.48, 10.36, 36.01], [0.76, 1.53, 35.54], [9.48, 8.61, 34.54], [0.76, 10.26, 34.08], [0.76, 2.41, 33.38], [9.48, 0.76, 32.91], [0.82, 9.38, 31.91], [9.48, 7.78, 31.51], [9.52, 10.37, 30.73], [0.81, 1.45, 30.22], [9.4, 8.57, 29.37], [0.73, 9.97, 28.55], [0.75, 2.19, 28.01], [9.42, 0.82, 28.56], [6.0, 3.4, 39.31], [7.74, 4.86, 39.22], [7.74, 7.52, 38.59], [6.0, 5.97, 38.25], [7.74, 4.07, 37.08], [6.0, 2.48, 36.72], [6.0, 5.12, 36.01], [7.74, 6.77, 35.54], [5.99, 3.38, 34.54], [7.74, 5.03, 34.08], [7.74, 7.65, 33.38], [6.0, 5.99, 32.91], [7.74, 4.14, 31.88], [5.97, 2.53, 31.44], [5.96, 5.08, 30.77], [7.75, 6.71, 30.4], [6.0, 3.39, 29.19], [7.86, 4.97, 29.0], [7.67, 7.54, 28.26], [6.17, 5.79, 27.79], [6.0, 8.64, 39.31], [7.74, 10.09, 39.22], [7.74, 2.28, 38.59], [6.0, 0.73, 38.25], [7.74, 9.31, 37.08], [6.0, 7.71, 36.72], [6.0, 10.36, 36.01], [7.74, 1.53, 35.54], [5.99, 8.61, 34.54], [7.74, 10.26, 34.08], [7.74, 2.41, 33.38], [6.0, 0.76, 32.91], [7.72, 9.39, 31.91], [5.96, 7.71, 31.44], [5.95, 10.32, 30.82], [7.67, 1.46, 30.42], [5.97, 8.56, 29.31], [7.49, 10.24, 28.89], [7.77, 2.3, 28.28], [5.98, 0.99, 27.5]], "relaxed_positions_A": [[9.67, 2.54, 6.77], [9.35, 2.39, 8.36], [1.53, 1.19, 9.36], [3.26, 8.94, 8.92], [7.12, 9.29, 9.83], [8.3, 1.27, 9.16], [9.12, 9.41, 9.4], [6.04, 0.76, 9.41], [2.52, 10.26, 9.79], [10.04, 3.36, 9.66], [5.94, 2.96, 9.74], [9.26, 7.38, 10.05], [1.59, 3.17, 10.34], [3.13, 7.12, 10.4], [4.11, 5.18, 10.13], [1.28, 5.75, 10.39], [1.41, 9.27, 10.76], [3.94, 0.55, 10.61], [10.34, 6.53, 11.1], [5.18, 4.01, 10.87], [9.27, 10.02, 11.44], [6.51, 0.93, 11.53], [9.12, 5.56, 11.94], [6.5, 4.78, 11.8], [7.01, 6.95, 11.91], [8.54, 3.48, 11.9], [7.82, 0.04, 12.31], [0.58, 7.41, 12.46], [4.26, 3.14, 12.16], [0.4, 3.26, 12.25], [4.77, 7.24, 12.25], [4.32, 0.97, 12.7], [0.82, 9.57, 12.79], [2.17, 1.36, 12.77], [2.98, 9.21, 13.03], [7.2, 9.11, 13.19], [8.5, 1.34, 13.28], [3.91, 7.88, 13.65], [1.31, 2.62, 13.64], [7.11, 6.54, 14.03], [8.59, 3.93, 14.03], [2.21, 3.93, 14.37], [3.02, 6.54, 14.37], [4.36, 4.36, 14.51], [0.88, 6.11, 14.51], [7.85, 5.23, 14.94], [4.83, 8.59, 14.94], [0.4, 1.87, 14.94], [0.74, 8.25, 14.94], [4.49, 2.21, 14.94], [6.97, 8.73, 15.37], [8.73, 1.74, 15.37], [9.16, 10.07, 15.51], [6.54, 0.4, 15.51], [6.54, 4.49, 15.85], [9.16, 5.98, 15.85], [5.23, 1.31, 16.25], [0.0, 9.16, 16.25], [3.93, 4.49, 16.65], [1.31, 5.98, 16.65], [3.93, 0.4, 16.99], [1.31, 10.07, 16.99], [1.74, 1.74, 17.13], [3.49, 8.73, 17.13], [2.62, 5.23, 17.56], [5.98, 2.21, 17.56], [9.73, 8.25, 17.56], [5.64, 8.59, 17.56], [10.07, 1.87, 17.56], [9.59, 6.11, 17.99], [6.11, 4.36, 17.99], [7.45, 6.54, 18.12], [8.25, 3.93, 18.12], [1.87, 3.93, 18.46], [3.36, 6.54, 18.46], [9.16, 2.62, 18.87], [6.54, 7.85, 18.87], [1.87, 1.31, 19.27], [3.36, 9.16, 19.27], [7.45, 9.16, 19.61], [8.25, 1.31, 19.61], [9.59, 9.59, 19.74], [6.11, 0.88, 19.74], [2.62, 10.47, 20.17], [10.07, 3.36, 20.17], [5.64, 7.11, 20.17], [5.98, 3.02, 20.17], [9.73, 7.45, 20.17], [1.74, 3.49, 20.61], [3.49, 6.97, 20.61], [3.93, 4.83, 20.74], [1.31, 5.64, 20.74], [1.32, 9.72, 21.07], [3.88, 0.77, 21.13], [10.46, 6.53, 21.48], [5.24, 3.95, 21.51], [9.09, 9.62, 21.85], [6.52, 0.79, 21.86], [9.2, 5.57, 22.23], [6.58, 4.92, 22.07], [7.01, 7.04, 22.24], [8.66, 3.46, 22.23], [7.82, 10.44, 22.71], [0.67, 7.46, 22.81], [4.54, 3.04, 22.82], [0.27, 3.3, 22.93], [4.95, 7.29, 22.72], [4.35, 0.96, 23.22], [0.96, 9.68, 23.28], [2.2, 1.37, 23.62], [3.1, 9.23, 23.38], [6.91, 9.26, 23.61], [8.68, 1.27, 23.53], [3.97, 7.85, 24.08], [1.17, 2.65, 24.29], [7.5, 6.69, 24.38], [7.9, 3.69, 24.3], [1.96, 4.02, 25.0], [2.96, 6.45, 24.27], [3.95, 4.08, 25.99], [0.98, 6.29, 24.79], [7.74, 5.17, 25.17], [4.79, 8.2, 25.58], [0.28, 1.95, 25.65], [1.03, 8.49, 25.32], [6.91, 8.77, 25.73], [8.62, 1.7, 25.63], [9.13, 9.98, 25.61], [6.25, 0.51, 25.89], [6.32, 5.08, 26.24], [9.18, 5.03, 26.2], [10.35, 9.06, 26.57], [9.28, 7.48, 26.58], [2.51, 3.34, 39.33], [4.26, 4.79, 39.24], [4.26, 7.45, 38.61], [2.52, 5.9, 38.27], [4.26, 4.01, 37.1], [2.52, 2.41, 36.74], [2.51, 5.06, 36.03], [4.26, 6.7, 35.56], [2.51, 3.31, 34.56], [4.26, 4.96, 34.09], [4.26, 7.58, 33.4], [2.51, 5.93, 32.93], [4.23, 4.08, 31.92], [2.52, 2.42, 31.41], [2.52, 5.04, 30.68], [4.27, 6.65, 30.2], [2.4, 3.36, 29.13], [4.26, 4.91, 28.71], [4.49, 7.45, 28.03], [2.52, 6.03, 27.79], [2.51, 8.57, 39.33], [4.26, 10.03, 39.24], [4.26, 2.22, 38.61], [2.52, 0.67, 38.27], [4.26, 9.24, 37.1], [2.52, 7.65, 36.74], [2.51, 10.29, 36.03], [4.26, 1.47, 35.56], [2.51, 8.54, 34.56], [4.26, 10.2, 34.09], [4.26, 2.35, 33.4], [2.51, 0.69, 32.93], [4.21, 9.3, 31.92], [2.54, 7.65, 31.37], [2.53, 10.25, 30.64], [4.25, 1.48, 30.22], [2.73, 8.58, 29.04], [4.51, 10.24, 28.74], [4.14, 2.3, 28.03], [2.61, 0.64, 27.98], [9.49, 3.34, 39.33], [0.77, 4.79, 39.24], [0.77, 7.45, 38.61], [9.5, 5.9, 38.27], [0.77, 4.01, 37.1], [9.49, 2.41, 36.74], [9.49, 5.06, 36.03], [0.77, 6.7, 35.56], [9.49, 3.31, 34.56], [0.77, 4.96, 34.09], [0.77, 7.58, 33.4], [9.49, 5.93, 32.93], [0.82, 4.06, 31.92], [9.52, 2.39, 31.39], [9.54, 4.98, 30.84], [0.72, 6.62, 30.4], [9.61, 3.34, 29.18], [0.67, 5.04, 28.74], [0.85, 7.47, 28.31], [9.41, 6.04, 27.52], [9.49, 8.57, 39.33], [0.77, 10.03, 39.24], [0.77, 2.22, 38.61], [9.5, 0.67, 38.27], [0.77, 9.24, 37.1], [9.49, 7.65, 36.74], [9.49, 10.29, 36.03], [0.77, 1.47, 35.56], [9.49, 8.54, 34.56], [0.77, 10.2, 34.09], [0.77, 2.35, 33.4], [9.49, 0.69, 32.93], [0.82, 9.32, 31.92], [9.48, 7.7, 31.51], [9.53, 10.29, 30.73], [0.83, 1.38, 30.25], [9.42, 8.46, 29.35], [0.75, 9.97, 28.54], [0.79, 2.1, 28.04], [9.4, 0.75, 28.57], [6.0, 3.34, 39.33], [7.75, 4.79, 39.24], [7.75, 7.45, 38.61], [6.01, 5.9, 38.27], [7.75, 4.01, 37.1], [6.01, 2.41, 36.74], [6.0, 5.06, 36.03], [7.75, 6.7, 35.56], [6.0, 3.31, 34.56], [7.75, 4.96, 34.09], [7.75, 7.58, 33.4], [6.0, 5.93, 32.93], [7.74, 4.06, 31.89], [5.96, 2.45, 31.41], [5.96, 5.02, 30.77], [7.77, 6.63, 30.4], [5.99, 3.37, 29.12], [7.89, 4.93, 28.96], [7.65, 7.49, 28.27], [6.18, 5.75, 27.78], [6.0, 8.57, 39.33], [7.75, 10.03, 39.24], [7.75, 2.22, 38.61], [6.01, 0.67, 38.27], [7.75, 9.24, 37.1], [6.01, 7.65, 36.74], [6.0, 10.29, 36.03], [7.75, 1.47, 35.56], [6.0, 8.54, 34.56], [7.75, 10.2, 34.09], [7.75, 2.35, 33.4], [6.0, 0.69, 32.93], [7.73, 9.32, 31.93], [5.98, 7.64, 31.43], [5.96, 10.28, 30.84], [7.68, 1.37, 30.43], [5.97, 8.54, 29.32], [7.41, 10.22, 28.8], [7.77, 2.26, 28.3], [5.95, 1.01, 27.43]], "largest_force_eV_per_A": 0.061}, "notes_on_the_results": {"warnings": ["Bi₄Ge₃O₁₂'s bare levels, and so the dipole, are those of its partly filled plane, and may be far from a real surface's. So may the line-up, where the crystals hardly bond.", "The joined cell has rearranged, moving an atom of O in Bi₄Ge₃O₁₂ by 1.7 Å, and another search could end elsewhere.", "Alone, the slab of Bi₄Ge₃O₁₂ has rearranged, moving an atom of O by 1.4 Å. Its bare levels are that slab's, and the work is measured against it.", "The comparison with measurements had no search of the whole zone, and took every spin–orbit shift from r²SCAN, so it doesn't test how the edges of Bi₄Ge₃O₁₂ are found here."], "why_null": "Values of bare_ionisation_energy_eV, bare_electron_affinity_eV and interface_dipole_eV that aren't known to be sound are left out."}, "run_times": ["structure search with the learned potential PET-MAD and D3 (253 atoms): 850 s on 16 vCPUs (AMD EPYC).", "r²SCAN+rVV10 potentials and edges of a bulk crystal in our DFT code (38 atoms): 28 s on 16 vCPUs (AMD EPYC).", "HSE06 band edges of a bulk crystal in our DFT code (38 atoms): 45 s on 60 vCPUs (AMD EPYC).", "r²SCAN+rVV10 relaxation of a slab in our DFT code, 3 runs (120 to 253 atoms): 186 to 2,314 s each on 16 vCPUs (Intel Xeon).", "r²SCAN+rVV10 single point of a slab in our DFT code (253 atoms): 518 s on 60 vCPUs (AMD EPYC).", "r²SCAN+rVV10 single point of a slab in our DFT code, 2 runs (120 to 133 atoms): 310 to 396 s each on 16 vCPUs (AMD EPYC, Intel Xeon).", "HSE06 band edges of Bi₄Ge₃O₁₂, at listed points and over the zone, in our DFT code (38 atoms): 43 s on 16 vCPUs (AMD EPYC).", "HSE06 band edges of Bi₄Ge₃O₁₂ over the zone, without and with spin–orbit coupling, each started from r²SCAN, in our DFT code (38 atoms): 4,048 s on 16 vCPUs (Intel Xeon)."]}